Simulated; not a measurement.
{"series": "Core-level shifts of the host's atoms around a guest on a site of Zr next to an interstitial H in monoclinic ZrO₂", "what_changes": "the guest and the charge, and with them at times the shape or the kind of site", "about": "These values are gathered from the members' own records, and the series may have further members that aren't given here. A pair of members is compared in the methods that have both. The methods disagree on it if two put it in opposite orders, each by more than any stated margin, and it's otherwise too close to tell if one is within that margin. Signs are counted likewise. A percentage is null where the mean size is within the margin. Agreement between methods doesn't show that they're right.", "quantities": [{"quantity": "the O 1s shift of any O that is bonded to H, or else of the defect's own O, or else of the one whose bonds it changes most, or if our count of bonds finds none, of the one within 5.5 Å that has the largest initial-state shift, against its own site in the perfect crystal (or, if it's on none, the mean of the sites), in eV", "methods_and_checks": ["Each is a ΔSCF shift in VASP, with a whole core hole, on r²SCAN's structure in a cell of 144 sites, and is positive for a higher binding energy. A small v is a vacancy. This method missed its lab check: r²SCAN's shifts of hosts' atoms were a mean 56% off those measured for the same bonds at surfaces, at interfaces and in films, mostly too large at charged defects and too small at neutral ones, and its shifts of guests were 89% off. That of Si–H in silicon had the wrong sign, and no metal's line was checked."], "members": [{"member": "Al_Zr–H_i(-2)", "note": "The O is on or near a site of its own, 1.9 Å from the nearest part of the defect, and has 1 Al at 1.87 Å and 3 Zr at 2.19 to 2.31 Å.", "r²SCAN": -0.74, "HSE06": -0.79, "PBEsol": -0.68}, {"member": "Al_Zr–H_i(0)", "note": "The O is on or near a site of its own, 1.0 Å from the nearest part of the defect, and has 1 H at 0.97 Å, 1 Al at 2.13 Å and 2 Zr at 2.32 Å.", "r²SCAN": 1.97, "HSE06": 1.97, "PBEsol": 1.79}, {"member": "Ca_Zr–H_i(-1)", "note": "The O is on or near a site of its own, 1.0 Å from the nearest part of the defect, and has 1 H at 0.99 Å, 2 Zr at 2.11 to 2.25 Å and 1 Ca at 2.31 Å.", "r²SCAN": 1.39, "HSE06": 1.41, "PBEsol": 1.25}, {"member": "Hf_Zr–H_i(+1)", "note": "The O is on or near a site of its own, 1.0 Å from the nearest part of the defect, and has 1 H at 0.98 Å, 1 Hf at 2.18 Å, 2 Zr at 2.22 to 2.31 Å and 1 O at 2.60 Å.", "r²SCAN": 2.45, "HSE06": 2.5, "PBEsol": 2.26}, {"member": "Hf_Zr–H_i(-1)", "note": "The O is on or near a site of its own, 2.1 Å from the nearest part of the defect, and has 1 Hf at 2.09 Å and 3 Zr at 2.14 to 2.32 Å.", "r²SCAN": -0.48, "HSE06": -0.52, "PBEsol": -0.45}, {"member": "La_Zr–H_i(-2)", "note": "The O is on or near a site of its own, 2.3 Å from the nearest part of the defect, and has 2 Zr at 1.99 to 2.12 Å, 1 La at 2.29 Å and 1 O at 2.44 Å.", "r²SCAN": -0.85, "HSE06": -0.88, "PBEsol": -0.79}, {"member": "La_Zr–H_i(0)", "note": "The O is on or near a site of its own, 1.0 Å from the nearest part of the defect, and has 1 H at 0.98 Å, 2 Zr at 2.20 Å, 1 La at 2.46 Å and 1 O at 2.55 Å.", "r²SCAN": 1.8, "HSE06": 1.84, "PBEsol": 1.65}, {"member": "Mg_Zr–H_i(-1)", "note": "The O is on or near a site of its own, 1.0 Å from the nearest part of the defect, and has 1 H at 0.99 Å, 2 Zr at 2.16 to 2.26 Å, 1 Mg at 2.24 Å and 1 O at 2.62 Å.", "r²SCAN": 1.34, "HSE06": 1.34, "PBEsol": 1.2}, {"member": "Nb_Zr–H_i(0)", "note": "The O is on or near a site of its own, 2.0 Å from the nearest part of the defect, and has 1 Nb at 1.96 Å and 2 Zr at 2.11 to 2.22 Å.", "r²SCAN": 0.29, "HSE06": 0.3, "PBEsol": 0.29}, {"member": "Sc_Zr–H_i(0)", "note": "The O is on or near a site of its own, 1.0 Å from the nearest part of the defect, and has 1 H at 0.99 Å, 1 Sc at 2.19 Å, 2 Zr at 2.19 to 2.27 Å and 1 O at 2.60 Å.", "r²SCAN": 1.87, "HSE06": 1.91, "PBEsol": 1.7}, {"member": "Si_Zr–H_i(+1)", "note": "The O is on or near a site of its own, 1.0 Å from the nearest part of the defect, and has 1 H at 0.99 Å, 3 Zr at 2.19 to 2.32 Å and 1 O at 2.68 Å.", "r²SCAN": 1.44, "HSE06": 1.43, "PBEsol": 1.31}, {"member": "Si_Zr–H_i(-1)", "note": "The O is on or near a site of its own, 1.6 Å from the nearest part of the defect, and has 1 Si at 1.63 Å and 2 Zr at 2.12 to 2.22 Å. Another O shifts the other way, by -0.83 eV in r²SCAN.", "r²SCAN": 0.97, "HSE06": 0.97, "PBEsol": 0.88}, {"member": "Sr_Zr–H_i(-1)", "note": "The O is on or near a site of its own, 1.0 Å from the nearest part of the defect, and has 1 H at 0.98 Å, 2 Zr at 2.18 Å, 1 Sr at 2.45 Å and 1 O at 2.55 Å. Another O's initial-state shift in r²SCAN is the other way, -0.79 eV against this one's +0.70.", "r²SCAN": 1.5, "HSE06": 1.52, "PBEsol": 1.35}, {"member": "Ta_Zr–H_i(0)", "note": "The O is on or near a site of its own, 2.0 Å from the nearest part of the defect, and has 1 Ta at 1.96 Å and 2 Zr at 2.11 to 2.22 Å.", "r²SCAN": 0.34, "HSE06": 0.34, "PBEsol": 0.33}, {"member": "Y_Zr–H_i(0)", "note": "The O is on or near a site of its own, 1.0 Å from the nearest part of the defect, and has 1 H at 0.98 Å, 2 Zr at 2.17 to 2.27 Å, 1 Y at 2.27 Å and 1 O at 2.58 Å.", "r²SCAN": 2.08, "HSE06": 2.12, "PBEsol": 1.91}], "agreement": {"margin": 0.1, "all methods": {"on_each_member's_sign": {"agree": 15, "disagree": 0}, "on_each_pair's_order": {"agree": 96, "disagree": 0, "too_close_to_tell": 9}}, "HSE06 against r²SCAN": {"on_each_member's_sign": {"agree": 15, "disagree": 0}, "on_each_pair's_order": {"agree": 97, "disagree": 0, "too_close_to_tell": 8}, "mean_difference": 0.006, "mean_absolute_difference_as_percent_of_the_mean_size": 1.8, "mean_absolute_difference_in_changes_between_members_as_percent_of_their_mean_size": 2.9}, "PBEsol against r²SCAN": {"on_each_member's_sign": {"agree": 15, "disagree": 0}, "on_each_pair's_order": {"agree": 97, "disagree": 0, "too_close_to_tell": 8}, "mean_difference": -0.0913, "mean_absolute_difference_as_percent_of_the_mean_size": 8.6, "mean_absolute_difference_in_changes_between_members_as_percent_of_their_mean_size": 8.5}}}, {"quantity": "the Zr 3d shift of the defect's own Zr, or else of the one whose bonds it changes most, or if our count of bonds finds none, of the one within 5.5 Å that has the largest initial-state shift, against its own site in the perfect crystal (or, if it's on none, the mean of the sites), in eV", "methods_and_checks": ["Each is a ΔSCF shift in VASP, with a whole core hole, on r²SCAN's structure in a cell of 144 sites, and is positive for a higher binding energy. A small v is a vacancy. This method missed its lab check: r²SCAN's shifts of hosts' atoms were a mean 56% off those measured for the same bonds at surfaces, at interfaces and in films, mostly too large at charged defects and too small at neutral ones, and its shifts of guests were 89% off. That of Si–H in silicon had the wrong sign, and no metal's line was checked."], "members": [{"member": "Al_Zr–H_i(-2)", "note": "The Zr is on or near a site of its own, 2.0 Å from the nearest part of the defect, and has 1 H at 1.96 Å and 7 O at 2.10 to 2.34 Å.", "r²SCAN": -0.72, "HSE06": -0.79, "PBEsol": -0.7}, {"member": "Hf_Zr–H_i(+1)", "note": "The Zr is on or near a site of its own, 2.7 Å from the nearest part of the defect, and has 7 O at 2.04 to 2.25 Å. It was chosen for its initial-state shift.", "r²SCAN": 0.36, "HSE06": 0.38, "PBEsol": 0.34}, {"member": "Hf_Zr–H_i(-1)", "note": "The Zr is on or near a site of its own, 2.0 Å from the nearest part of the defect, and has 1 H at 2.00 Å and 7 O at 2.07 to 2.36 Å.", "r²SCAN": -0.53, "HSE06": -0.59, "PBEsol": -0.52}, {"member": "La_Zr–H_i(-2)", "note": "The Zr is on or near a site of its own, 2.1 Å from the nearest part of the defect, and has 7 O at 1.99 to 2.33 Å and 1 H at 2.10 Å.", "r²SCAN": -0.69, "HSE06": -0.73, "PBEsol": -0.68}, {"member": "La_Zr–H_i(0)", "note": "The Zr is on or near a site of its own, 2.3 Å from the nearest part of the defect, and has 7 O at 2.12 to 2.20 Å and 1 H at 2.32 Å. Another Zr's initial-state shift in r²SCAN is the other way, -0.18 eV against this one's +0.19.", "r²SCAN": 0.19, "HSE06": 0.2, "PBEsol": 0.18}, {"member": "Si_Zr–H_i(+1)", "note": "The Zr is on or near a site of its own, 3.1 Å from the nearest part of the defect, and has 7 O at 2.03 to 2.52 Å. It was chosen for its initial-state shift.", "r²SCAN": 0.55, "HSE06": 0.59, "PBEsol": 0.53}, {"member": "Sr_Zr–H_i(-1)", "note": "The Zr is on or near a site of its own, 2.3 Å from the nearest part of the defect, and has 7 O at 2.13 to 2.19 Å and 1 H at 2.31 Å. Another Zr's initial-state shift in r²SCAN is the other way, -0.42 eV against this one's +0.01.", "r²SCAN": 0.01, "HSE06": 0.02, "PBEsol": 0.0}, {"member": "Ta_Zr–H_i(0)", "note": "The Zr is on or near a site of its own, 2.3 Å from the nearest part of the defect, and has 7 O at 2.05 to 2.31 Å and 1 H at 2.34 Å.", "r²SCAN": 0.03, "HSE06": 0.04, "PBEsol": 0.01}, {"member": "Y_Zr–H_i(0)", "note": "The Zr is on or near a site of its own, 2.4 Å from the nearest part of the defect, and has 7 O at 2.09 to 2.20 Å and 1 H at 2.36 Å.", "r²SCAN": 0.16, "HSE06": 0.17, "PBEsol": 0.14}], "agreement": {"margin": 0.1, "all methods": {"on_each_member's_sign": {"agree": 7, "disagree": 0, "too_close_to_tell": 2}, "on_each_pair's_order": {"agree": 33, "disagree": 0, "too_close_to_tell": 3}}, "HSE06 against r²SCAN": {"on_each_member's_sign": {"agree": 7, "disagree": 0, "too_close_to_tell": 2}, "on_each_pair's_order": {"agree": 33, "disagree": 0, "too_close_to_tell": 3}, "mean_difference": -0.00778, "mean_absolute_difference_as_percent_of_the_mean_size": 8.3, "mean_absolute_difference_in_changes_between_members_as_percent_of_their_mean_size": 7.9}, "PBEsol against r²SCAN": {"on_each_member's_sign": {"agree": 7, "disagree": 0, "too_close_to_tell": 2}, "on_each_pair's_order": {"agree": 33, "disagree": 0, "too_close_to_tell": 3}, "mean_difference": -0.00667, "mean_absolute_difference_as_percent_of_the_mean_size": 4.3, "mean_absolute_difference_in_changes_between_members_as_percent_of_their_mean_size": 3.3}}}]}